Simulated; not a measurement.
{"formula": "LiCm2OsO6", "space_group": "P2_1/c", "property": "magnetic ordering temperature, exchange couplings and magnons", "method": {"name": "r²SCAN linear response, with a classical Monte Carlo", "program": "The DFT code and UppASD 6.0.2", "known_error": "On insulators it came within a fifth of the measured ordering temperature for 10 of 16 in our first test, but within a quarter for only 3 of 11 in a second, where it gave 0.5 to 5 times the measured one."}, "notes": ["The spins are turned slightly, with all the electrons free to relax, and the energy is mapped on E = −Σ J e·e over pairs of unit vectors, so a positive J favours parallel spins.", "The response is on a k-mesh of 72 points, with 212 empty bands and a smearing of 0.05 eV.", "The Curie–Weiss temperature is much rougher than an ordering temperature, and can have the wrong sign where couplings compete.", "An element's sites are numbered as they come in the structure.", "The remaining notes are on the crystal's structure and ground state.", "Nearly all the compounds of Cm from which the hull is built are copies of like elements' compounds, so a missing competing phase is likelier than usual.", "The magnetic orders were compared without spin–orbit coupling, which is strong on Os, and can change which is lowest.", "r²SCAN can choose the wrong magnetic order, or give one to a crystal that really has none."], "caution": "The crystal's structure or ground state is in some doubt; see the notes after the results.", "values": {"curie_temperature_K": null}, "structure": {"cell": {"a": 5.38, "b": 5.79, "c": 9.433, "beta": 125.52}, "sites": [["Li", "2a", 0, 0, 0], ["Cm", "4e", 0.267, 0.0744, 0.7486], ["Os", "2d", 0.5, 0, 0.5], ["O", "4e", 0.151, 0.0332, 0.2548], ["O", "4e", 0.2489, 0.6832, 0.049], ["O", "4e", 0.3798, 0.2102, 0.056]], "relaxed_in": "r²SCAN", "starting_structure": "a guess, made by putting other elements into another crystal's structure, with its cell estimated from like compounds, by learned potentials and a fit to DFT's volumes"}, "ground_state": {"method": "r²SCAN", "program": "dft", "energy_above_hull_meV_per_atom": 0, "magnetic_order": "ferrimagnetic"}, "notes_on_the_results": {"notes": ["Because of the f moments of Cm, none of the figures below is given as a value.", "In this calculation it is an insulator. Its spins are Cm 6.91 and Os 2.79 μB, with what they induce around them. The moments on O1 (0.11 μB), O2 (0.12 μB) and O3 (0.12 μB) count as induced, and not as spins. Spin–orbit coupling is left out, and the functional describes the f moments of Cm badly, so what follows may be far from the truth.", "The chief couplings in meV, each with the first atom's number of such neighbours and how their spins lie: Cm–Os −23.2 (1 at 3.13 Å, opposed), −17.3 (1 at 3.27 Å, opposed), −10.7 (1 at 3.39 Å, opposed), −5.9 (1 at 3.85 Å, opposed); Cm–Cm −2.2 (2 at 3.82 Å, parallel), −1.9 (1 at 3.92 Å, parallel), −2.1 (1 at 3.96 Å, parallel). They are chosen by strength, number and nearness, and the strongest left out is Os–Os −3.5 (2 at 5.79 Å, parallel).", "All of one atom's couplings add up to: Cm +49.8, Os +93.0 meV. In such a sum each counts as positive where it favours this order. The model fades them out between 7 and 14 Å, and each sum is of the faded ones, though the chief couplings are given whole. In the model, parallel spins lie 76 meV per spin above this order, with the structure held.", "In the model this order is stable against every small turn, so no spiral, canting or other order lies lower.", "In a classical Monte Carlo (UppASD) it orders at 147 K, against 258 K in mean field. The Curie–Weiss temperature is −199 K for these classical spins. In a ferrimagnet the Curie–Weiss temperature describes only the susceptibility far above the transition, and says little about the transition itself.", "Magnons, by UppASD's linear spin-wave theory without anisotropy: their band is 69 meV wide, and the stiffness D of ħω = Dq² is 47 meV Å², the geometric mean of three principal values that run from 34 to 71. That is an exchange stiffness A of 1.7 pJ/m.", "With the same couplings, quantum spins that all had one S would have mean-field and Curie–Weiss temperatures (S + 1)/S times as large as these classical ones. But the model's moments differ in size, and if the real spins do too, no such factor holds.", "The remaining notes are on the crystal's structure and ground state.", "Without a U, the gap in r²SCAN of a compound with moments on an open d shell can be several times too narrow."]}, "run_times": {"this_property": ["r²SCAN single point (20 atoms, 72 k-points, spin-polarised, light settings): 27 s on 16 vCPUs (Intel Xeon).", "r²SCAN single point with exchange couplings (20 atoms, 72 k-points, spin-polarised): 6.7 min on 16 vCPUs (Intel Xeon).", "UppASD, classical Heisenberg Monte Carlo temperature scan with the model's ground state and spin waves (6 spins and 834 couplings per cell, supercells of some thousands of spins): 21 s on 16 vCPUs (Intel Xeon).", "Together these used 2.0 vCPU-hours."]}}